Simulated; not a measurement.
{"formula": "YRhB4", "space_group": "I4/mmm", "property": "Bader charges", "method": {"name": "r²SCAN, with Bader's analysis of the density", "program": "our DFT code", "known_error": "In our tests on over 100 crystals, our DFT code's and VASP's mean charges of an element differed by 0.01 e in the median, and by about 0.3 e at most, in perchlorates, where our DFT code's match a calculation with all the electrons."}, "notes": ["A Bader charge is not an oxidation state: in a salt it's usually smaller, and in an alloy it also counts how the atoms share the space.", "Our own script averages the atoms' charges, and gives any maximum of the density on a bond between two like atoms of a non-metal or metalloid to those atoms.", "Electrons between the atoms, as in an electride, count as an atom's unless the density has a maximum there."], "structure": {"cell": {"a": 7.831, "c": 8.491}, "sites": [["Y", "4d", 0, 0.5, 0.25], ["Y", "4e", 0, 0, 0.2851], ["Rh", "8i", 0.2393, 0, 0], ["B", "16l", 0.2346, 0.3923, 0], ["B", "16m", 0.2372, 0.2372, 0.1514]], "relaxed_in": "r²SCAN", "starting_structure": "a guess, made by putting other elements into another crystal's structure, and relaxing or resizing it with learned potentials"}, "values": {"mean_charges_e": {"Y": 1.92, "Rh": -0.5, "B": -0.36}, "mean_basin_volumes_Å3": {"Y": 13.5, "Rh": 16.1, "B": 8.9}}, "ground_state": {"method": "r²SCAN", "program": "our DFT code", "energy_above_hull_meV_per_atom": 0, "magnetic_order": "none"}, "run_times": {"this_property": ["Our DFT code, r²SCAN single point with Bader charges (24 atoms, 7×7×7 k-mesh): 18 s on 16 vCPUs (Intel Xeon)."]}}